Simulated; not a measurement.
{"property": "how strain changes a point defect's energies", "host": "silicon", "formula": "Si", "defect": "a vacancy of Si paired with an interstitial F", "symbol": "v_Si–F_i", "method": "Plane-wave PAW DFT, in a supercell of 256 sites with one k-point away from Γ, Gaussian smearing of 0.01 eV and no symmetry, at 0 K and without vibrations, dispersion or spin–orbit coupling. Each charge starts from its own lowest site, structure and spin, which a search of many sites, rebonded shapes and random moves had found in r²SCAN and HSE06, without strain and with an older build. Other low shapes or spins were tried again here, and any that came lower was taken. HSE06 relaxed the atoms to 0.005 eV/Å without strain, and to 0.01 at each strain of the series. DD-r²SCAN and r²SCAN each moved the atoms again, without strain. Each method has its own lattice and elastic constants, and its cutoff's middle is 510 eV in HSE06, 570 eV in DD-r²SCAN and 570 eV in r²SCAN. DD-r²SCAN is a dielectric-dependent global hybrid on r²SCAN, whose 8.5% of exact exchange is the inverse of r²SCAN's optical permittivity. G₀W₀ gives only the slope of the host's gap, on r²SCAN's orbitals and lattice and among 6×6×6 k-points, and warned that its gap or screening isn't converged. Each relaxed cell was searched for lower electronic states, with an open shell's net spin held. A strained one starts from the unstrained structure and magnetic order, so another form may come lower under strain. Dipoles come from the stress less the perfect supercell's, averaged over the defect's own symmetry. Charged formation energies have Kumagai and Oba's correction, with r²SCAN's static permittivity and its slope in the strain. Their dipoles take the band edge's own slope, in place of the program's estimated offset.", "known_error": "Against measurements, and as a share of their mean size, HSE06 missed the volumes of 12 dopants in Si, Ge, GaAs and diamond by 20% on average, the pressure shifts of 16 levels in Si, Ge, GaAs and InP by 19%, and the traceless dipoles of 6 defects in Si and diamond by 26%, with every clear sign right. Most of those levels' shifts are largely the band's own. No other host was checked, and so no oxide or nitride.", "definitions": "Strain and stress are positive in tension. The conventional cell's a lies along x and its b in the plane of x and y, and tensors are listed as xx, yy, zz, yz, xz and xy. The elastic dipole is minus the formation energy's slope in the strain, with the atoms' chemical potentials fixed. The relaxation volume is that energy's slope in the pressure, where 1 Å³ is 6.24 meV/GPa. It's the crystal's change of volume at a fixed number of sites. An atom's listed neighbours are only its nearest, and may leave out bonds that are over about a tenth longer. So these volumes and the series leave out the new site that a vacancy's atom may take elsewhere, which its formation volume and enthalpy would include. A charged defect's values depend on where its electrons go, and have the Fermi level tied to the valence band's top unless they name the conduction band. Where a strain splits either edge, dipoles and slopes take its mean, while the series takes the highest valence state and the lowest conduction one. Under biaxial strain the crystal is a film on the named plane with a free face, and under uniaxial stress a bar along the named direction with free sides, both by linear elasticity. Planes or directions that are alike in HSE06 are listed apart where another method tells them apart. They may be alike only by chance. Otherwise that method's state has less symmetry, or a slight distortion was averaged away in HSE06, and then which of them is singled out is arbitrary. Slopes are for the printed orientation under each equivalent plane or direction. The series takes at each sign the one that lowers the energy most, as if the defect could turn. Each charge is oriented and turned by itself, so the difference of two charges' printed slopes needn't be a level's.", "notes": ["At the charge -1: Another spin lay close in the search, so the spin is uncertain.", "At a volume change of +1.5% in HSE06, the charge +1 may have changed its form, as an atom moved 0.35 Å.", "At a biaxial strain of -2% in HSE06, the charge +1 may have changed its form, as an atom moved 0.32 Å.", "At a biaxial strain of -1% in HSE06, the charge +1 may have changed its form, as an atom moved 0.27 Å and its energy is 28 meV lower than the stresses account for.", "At a uniaxial strain of -1% in HSE06, the charge +1 may have changed its form, as an atom moved 0.25 Å and its energy is 18 meV lower than the stresses account for.", "At a uniaxial strain of +1% in HSE06, the charge +1 may have changed its form, as an atom moved 0.31 Å.", "At a biaxial strain of -2% in HSE06, the charge -1 may have changed its form, as an atom moved 0.42 Å.", "At a biaxial strain of -1% in HSE06, the charge -1 may have changed its form, as an atom moved 0.34 Å."], "host_crystal": {"space_group": "Fd-3m", "a_b_c_Å": {"HSE06": [5.439, 5.439, 5.439], "DD-r²SCAN": [5.438, 5.438, 5.438], "r²SCAN": [5.444, 5.444, 5.444]}, "volume_per_atom_Å3": {"HSE06": 20.11, "DD-r²SCAN": 20.1, "r²SCAN": 20.17}, "bulk_modulus_GPa": {"HSE06": 98, "DD-r²SCAN": 99, "r²SCAN": 97}, "elastic_constants_in_HSE06_GPa": {"C11": 169, "C12": 63, "C44": 81}, "band_gap_eV": {"HSE06": 1.14, "DD-r²SCAN": 1.13, "r²SCAN": 0.77}, "gap_under_pressure_meV_per_GPa": {"HSE06": -17.8, "DD-r²SCAN": -17.0, "r²SCAN": -17.7, "G₀W₀": -15.4}, "dipole_to_add_per_unit_charge_for_the_conduction_band_in_HSE06_eV": [-1.7, -1.7, -1.7, 0.0, 0.0, 0.0]}, "states": [{"charge": 1, "net_spin_μB": 0, "structure_in_HSE06": {"point_group_within_0.04_Å": "m", "in_words": "One F has 1 Si at 1.65 Å, and lies 1.01 Å from a site of Si, which in the perfect crystal has 4 neighbours at a mean 2.35 Å.", "nearest_atoms_Å": ["F 0.00 0.00 0.00", "Si 1.04 1.05 0.72"]}, "elastic_dipole_eV": {"HSE06": [-2.5, -2.5, 4.1, 3.3, 3.3, 4.8], "DD-r²SCAN": [1.0, 1.0, 1.0, 3.7, 3.7, 3.7], "r²SCAN": [1.2, 1.2, 1.2, 3.5, 3.5, 3.5]}, "relaxation_volume_Å3": {"HSE06": -0.5, "DD-r²SCAN": 1.7, "r²SCAN": 2.0}, "relaxation_volume_with_the_Fermi_level_at_the_conduction_band_Å3": {"HSE06": -3.4, "DD-r²SCAN": -1.0, "r²SCAN": -0.8}, "slopes_of_the_formation_energy": {"meV_per_%_of_biaxial_strain": {"(0 0 1)": {"HSE06": 80, "DD-r²SCAN": -13, "r²SCAN": -15}, "(0 1 0), (1 0 0)": {"HSE06": -34, "DD-r²SCAN": -13, "r²SCAN": -15}}, "meV_per_%_of_strain_under_uniaxial_stress": {"[1 1 0]": {"HSE06": -13, "DD-r²SCAN": -45, "r²SCAN": -44}, "[1 -1 0]": {"HSE06": 89, "DD-r²SCAN": 33, "r²SCAN": 30}, "[1 0 -1], [0 1 -1]": {"HSE06": 20, "DD-r²SCAN": 33, "r²SCAN": 30}, "[0 1 1], [1 0 1]": {"HSE06": -52, "DD-r²SCAN": -45, "r²SCAN": -44}}}}, {"charge": 0, "net_spin_μB": 1, "structure_in_HSE06": {"point_group_within_0.04_Å": "m", "in_words": "One F lies between the sites, with 1 Si at 1.63 Å. A site of Si, which in the perfect crystal has 4 neighbours at a mean 2.35 Å, is empty, with 2 Si at 2.07 Å and 2 Si at 2.53 to 2.66 Å from its middle. The host's other largest moves are Si by 0.45 Å, Si by 0.45 Å, Si by 0.31 Å and Si by 0.30 Å. The largest moments, in μB, are 0.49 on Si.", "nearest_atoms_Å": ["F 0.25 0.25 0.40", "Si 1.26 1.26 1.18", "Si 0.77 -1.33 -1.85", "Si -1.33 0.77 -1.85", "Si -1.72 -1.72 1.03", "Si 2.25 -2.76 -0.44"]}, "elastic_dipole_eV": {"HSE06": [-6.8, -6.8, 3.8, 2.4, 2.4, 10.3], "DD-r²SCAN": [-6.2, -6.2, 4.2, 2.3, 2.3, 9.8], "r²SCAN": [-5.4, -5.4, 4.1, 2.2, 2.2, 9.1]}, "relaxation_volume_Å3": {"HSE06": -5.4, "DD-r²SCAN": -4.4, "r²SCAN": -3.7}, "slopes_of_the_formation_energy": {"meV_per_%_of_biaxial_strain": {"(0 0 1)": {"HSE06": 165, "DD-r²SCAN": 154, "r²SCAN": 138}, "(0 1 0), (1 0 0)": {"HSE06": -21, "DD-r²SCAN": -26, "r²SCAN": -26}}, "meV_per_%_of_strain_under_uniaxial_stress": {"[1 1 0]": {"HSE06": -33, "DD-r²SCAN": -32, "r²SCAN": -32}, "[1 -1 0]": {"HSE06": 187, "DD-r²SCAN": 176, "r²SCAN": 161}, "[1 0 -1], [0 1 -1]": {"HSE06": 16, "DD-r²SCAN": 12, "r²SCAN": 11}, "[0 1 1], [1 0 1]": {"HSE06": -35, "DD-r²SCAN": -36, "r²SCAN": -36}}}}, {"charge": -1, "net_spin_μB": 2, "structure_in_HSE06": {"point_group_within_0.04_Å": "3m", "in_words": "One F has 1 Si at 1.62 Å, and lies 1.05 Å from a site of Si, which in the perfect crystal has 4 neighbours at a mean 2.35 Å. The host's other largest moves are Si by 0.31 Å. The largest moments, in μB, are 0.35 on Si, 0.35 on Si and 0.34 on Si.", "nearest_atoms_Å": ["F 0.00 0.00 0.00", "Si 0.93 0.94 0.94", "Si 0.61 -1.94 -1.94", "Si -1.95 0.62 -1.94", "Si -1.95 -1.94 0.62"]}, "Bader_charges_and_volumes_in_HSE06": "F -0.95 e and 14.1 Å³", "elastic_dipole_eV": {"HSE06": [-0.7, -0.7, -0.7, 3.4, 3.4, 3.4], "DD-r²SCAN": [1.2, -1.5, -1.5, 3.2, 2.9, 2.9], "r²SCAN": [-0.5, -0.5, -0.5, 3.1, 3.1, 3.1]}, "relaxation_volume_Å3": {"HSE06": -1.2, "DD-r²SCAN": -1.0, "r²SCAN": -0.9}, "relaxation_volume_with_the_Fermi_level_at_the_conduction_band_Å3": {"HSE06": 1.6, "DD-r²SCAN": 1.8, "r²SCAN": 1.9}, "slopes_of_the_formation_energy": {"meV_per_%_of_biaxial_strain": {"(0 0 1), (0 1 0)": {"HSE06": 9, "DD-r²SCAN": -8, "r²SCAN": 7}, "(1 0 0)": {"HSE06": 9, "DD-r²SCAN": 38, "r²SCAN": 7}}, "meV_per_%_of_strain_under_uniaxial_stress": {"[1 1 0], [1 0 1]": {"HSE06": -32, "DD-r²SCAN": -35, "r²SCAN": -30}, "[1 -1 0], [1 0 -1]": {"HSE06": 41, "DD-r²SCAN": 28, "r²SCAN": 37}, "[0 1 1]": {"HSE06": -32, "DD-r²SCAN": -16, "r²SCAN": -30}, "[0 1 -1]": {"HSE06": 41, "DD-r²SCAN": 52, "r²SCAN": 37}}}}], "levels": [{"transition": "(+1/0)", "above_the_valence_band_eV": {"HSE06": 0.36, "DD-r²SCAN": 0.33, "r²SCAN": 0.21}, "growth_of_its_distance_from_the_valence_band_meV_per_GPa": {"HSE06": -30, "DD-r²SCAN": -38, "r²SCAN": -36}, "growth_of_its_distance_from_the_conduction_band_meV_per_GPa": {"HSE06": 13, "DD-r²SCAN": 21, "r²SCAN": 18}}, {"transition": "(0/-1)", "above_the_valence_band_eV": {"HSE06": 0.95, "DD-r²SCAN": 0.88, "r²SCAN": 0.69}, "growth_of_its_distance_from_the_valence_band_meV_per_GPa": {"HSE06": 26, "DD-r²SCAN": 21, "r²SCAN": 18}, "growth_of_its_distance_from_the_conduction_band_meV_per_GPa": {"HSE06": -44, "DD-r²SCAN": -38, "r²SCAN": -35}}], "agreement_of_the_methods": "Each of the defect's volumes and slopes has 3 methods. Of the 27 that aren't close to zero, they differ on the sign of 3 (the volume of the charge +1, the biaxial slope for the charge +1 on (0 0 1) and the biaxial slope for the charge -1 on (0 0 1)), and their range is a median 31% of the largest size. They agree on the order of the charges' volumes.", "series_in_HSE06": {"hydrostatic_pressure": {"volume_change_%": [-1.5, 0.0, 1.5], "pressure_GPa": [1.52, 0.0, -1.42], "band_gap_eV": [1.109, 1.136, 1.162], "charge_+1": {"change_in_formation_energy_meV": [-34, 0, -28], "the_same_at_the_conduction_band_meV": [-61, 0, -2], "mean_distance_from_F_to_its_1_nearest_Si_Å": [1.651, 1.645, 1.641]}, "charge_0": {"change_in_formation_energy_meV": [-59, 0, 38], "mean_distance_from_F_to_its_1_nearest_Si_Å": [1.632, 1.631, 1.63], "mean_distance_from_an_empty_site_of_Si_to_its_neighbours_Å": [2.299, 2.334, 2.374]}, "charge_-1": {"change_in_formation_energy_meV": [-21, 0, 3], "mean_distance_from_F_to_its_1_nearest_Si_Å": [1.618, 1.617, 1.617]}, "(+1/0)_above_the_valence_band_eV": [0.339, 0.364, 0.43], "(0/-1)_above_the_valence_band_eV": [0.99, 0.952, 0.917]}, "biaxial_strain_on_(0 0 1)_unless_another_is_named": {"strain_%": [-2.0, -1.0, 0.0, 1.0, 2.0], "stress_GPa": [-3.92, -1.9, 0.0, 1.8, 3.49], "volume_change_per_unit_strain": 1.26, "band_gap_eV": [0.89, 1.015, 1.136, 0.965, 0.8], "rise_of_the_valence_top_beyond_its_mean_slope_meV": [97, 46, 0, 86, 169], "what_spin–orbit_coupling_would_add_to_that_rise_meV": [0, 0, 0, -14, -15], "charge_+1": {"plane": ["(0 0 1)", "(0 0 1)", null, "(0 1 0)", "(0 1 0)"], "change_in_formation_energy_meV": [-335, -131, 0, 36, 44], "the_same_at_the_conduction_band_meV": [-581, -252, 0, -135, -292], "mean_distance_from_F_to_its_1_nearest_Si_Å": [1.664, 1.655, 1.645, 1.644, 1.642]}, "charge_0": {"plane": ["(0 0 1)", "(0 0 1)", null, "(0 1 0)", "(0 1 0)"], "change_in_formation_energy_meV": [-417, -188, 0, -34, -91], "mean_distance_from_F_to_its_1_nearest_Si_Å": [1.632, 1.632, 1.631, 1.63, 1.629], "mean_distance_from_an_empty_site_of_Si_to_its_neighbours_Å": [2.29, 2.308, 2.334, 2.364, 2.396]}, "charge_-1": {"change_in_formation_energy_meV": [-283, -107, 0, -107, -247], "mean_distance_from_F_to_its_1_nearest_Si_Å": [1.624, 1.621, 1.617, 1.618, 1.619]}, "(+1/0)_above_the_valence_band_eV": [0.282, 0.307, 0.364, 0.293, 0.228], "(0/-1)_above_the_valence_band_eV": [1.086, 1.033, 0.952, 0.879, 0.797], "notes": ["At -2% and -1%, (0/-1) lies in the conduction band, so the charge -1 isn't stable in the gap there, though the supercell holds it."]}, "uniaxial_stress_along_[1 1 0]_unless_another_is_named": {"strain_%": [-1.0, 0.0, 1.0], "stress_GPa": [-1.76, 0.0, 1.7], "volume_change_per_unit_strain": 0.59, "band_gap_eV": [1.027, 1.136, 1.048], "rise_of_the_valence_top_beyond_its_mean_slope_meV": [74, 0, 40], "what_spin–orbit_coupling_would_add_to_that_rise_meV": [-13, 0, -5], "charge_+1": {"direction": ["[1 -1 0]", null, "[0 1 1]"], "change_in_formation_energy_meV": [-73, 0, -22], "the_same_at_the_conduction_band_meV": [-182, 0, -110], "mean_distance_from_F_to_its_1_nearest_Si_Å": [1.648, 1.645, 1.642]}, "charge_0": {"direction": ["[1 -1 0]", null, "[0 1 1]"], "change_in_formation_energy_meV": [-199, 0, -40], "mean_distance_from_F_to_its_1_nearest_Si_Å": [1.631, 1.631, 1.63], "mean_distance_from_an_empty_site_of_Si_to_its_neighbours_Å": [2.318, 2.334, 2.344]}, "charge_-1": {"direction": ["[1 -1 0]", null, "[1 1 0]"], "change_in_formation_energy_meV": [-136, 0, -80], "mean_distance_from_F_to_its_1_nearest_Si_Å": [1.619, 1.617, 1.618]}, "(+1/0)_above_the_valence_band_eV": [0.237, 0.364, 0.346], "(0/-1)_above_the_valence_band_eV": [1.015, 0.952, 0.911]}}, "run_times": ["r²SCAN relaxation and search for lower states of the perfect supercell, in the DFT code (256 atoms): 229 s on 16 vCPUs (AMD EPYC).", "r²SCAN relaxation, in the DFT code, 3 runs (256 atoms): 206 to 282 s each on 8 vCPUs (AMD EPYC, Intel Xeon).", "HSE06 relaxation and search for lower states of the perfect supercell, in the DFT code (256 atoms): 48 s on one H200.", "HSE06 relaxation and search for lower states, in the DFT code, 4 runs (256 atoms): 52 to 58 s each on one H200.", "HSE06 relaxations and searches for lower states under strain of the perfect supercell, in the DFT code, 6 runs (256 atoms): 83 to 147 s each on one H200.", "HSE06 relaxations and searches for lower states under strain, in the DFT code, 3 runs (256 atoms): 368 to 447 s each on one H200.", "r²SCAN relaxation, in the DFT code, 3 runs (256 atoms): 215 to 347 s each on 16 vCPUs (AMD EPYC, Intel Xeon).", "HSE06 relaxation, in the DFT code, 2 runs (256 atoms): 17 to 27 s each on one H200.", "DD-r²SCAN relaxation and search for lower states of the perfect supercell, in the DFT code (256 atoms): 62 s on one H200.", "DD-r²SCAN relaxation and search for lower states, in the DFT code, 3 runs (256 atoms): 64 to 478 s each on one H200.", "r²SCAN relaxation and search for lower states, in the DFT code, 3 runs (256 atoms): 340 to 1,266 s each on 16 vCPUs (AMD EPYC, Intel Xeon)."]}